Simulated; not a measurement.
{"subject": "Diffusion of O as an interstitial along the Σ3 (112)[1-10] symmetric tilt boundary of CoSi2 (fluorite)", "series": ["Interstitials diffusing along the Σ3 (112)[1-10] symmetric tilt boundary of CoSi2 (fluorite), in which the moving element changes", "Diffusion of O as an interstitial along grain boundaries of CoSi2 (fluorite), in which the boundary changes"], "method": "Plane-wave PAW r²SCAN, at a cutoff of 540 eV, with no spin–orbit coupling, zero-point energy, tunnelling or entropy. The periodic cell has 198 sites and one defect, 9.2 Å from its images. Its size is fixed, as are the atoms at its second boundary, 12.1 Å away. The perfect crystal's cell has 96 sites, and meshes that are about as dense. A learned potential proposed the defect's forms and the hops between them, some of several atoms at once, within about 4.5 Å of the boundary. An optimiser of ours then relaxed on r²SCAN's forces the forms that might be lowest, and the forms and saddles of the lowest routes, aiming at 0.03 eV/Å, on 4 k-points and with a Gaussian smearing of 0.25 eV. Those runs had no spin. Hops in which atoms pass from site to site in a ring round the cell, or that take an antisite about half its width from the rest of the defect, were left out. Each relaxed hop was traced from end to end, in steps that move no atom by more than about 1 Å, so a short one may have no points but its ends and its top. No frequencies were calculated. Each energy is a single point on 24 k-points, with a search for lower electronic states, extrapolated from a smearing of 0.15 eV. There the program solves a few k-points and interpolates to the rest, and the search's trials take a coarser mesh. The other methods are such single points on r²SCAN's deciding structures, on 24 k-points, scaled to their own volume of CoSi2: PBEsol (510 eV, lengths × 0.9993) and RPBE (510 eV, lengths × 1.0144). Lengths, charges and moments are r²SCAN's. A route is a chain of hops that carries O on without end, at least partly along the named direction, and its migration barrier is its highest point over that defect's lowest form. Each migration barrier counts from the lowest state in its own cell, so where the boundary binds the mover it can have a higher one than the crystal and still carry more.", "known_errors": "In random cases without a gap, a second search, twice as hard and on another potential, changed the easiest direction's value by 0.03 eV on average (2% of the mean value), and by over 0.1 eV in 4 of 32, and the other direction's by 0.02 eV on average (1% of the mean value), and by over 0.1 eV in 3 of 32. In tests, mostly of metals' grain boundaries, a new search in a cell of about twice the area changed the easiest direction's value by 0.15 eV on average (8% of the mean value), and by over 0.1 eV in 7 of 12, and the other direction's by 0.13 eV on average (6% of the mean value), and by over 0.1 eV in 3 of 11. One ordered boundary or interface at 0 K isn't a real one, which is more disordered and has many routes. ", "lab_check": "Too few measurements could be compared to pass or fail our migration barriers in conducting compounds. The mean error of r²SCAN was 1.56 eV for 3 loosely measured activation energies of guests in films of TiN (205% of their size, with all of ours too high). Such measurements disagree widely, and a film may have open gaps between its grains.", "clean_boundary": {"method": "r²SCAN", "crystal": "fluorite", "sigma": 3, "disorientation_deg": 60.0, "energy_J_m2": 0.712, "excess_volume_A": 0.14, "roomiest_hole_radius_A": 2.33, "roomiest_hole_radius_in_the_bulk_A": 2.3, "repeat_in_coincidence_cells": 1, "found_by": "A search of 869 trials on interatomic potentials, ranked by the learned PET-MAD, varied the grains' slide, the boundary's number of atoms and its repeat, at the crystal's composition. r²SCAN relaxed the lowest candidates, and this is the lowest of those that ended soundly, or the simplest that ties with it."}, "in_the_perfect_crystal": [{"defect": "O as an interstitial", "searched": {"PET-MAD": {"starts": 23, "forms": 3, "paths": 81}, "r²SCAN": {"forms": 1, "paths": 3, "further_tops_looked_at": 1}}, "forms": [{"form": "A", "O": {"neighbours_A": {"Si": [1.65, 1.65], "Co": [1.97, 1.98]}, "next_atom_beyond_those_A": 3.02, "Voronoi_volume_A3": 10.4, "Bader_charge_e": -1.7}, "over_the_lowest_form_eV": {"r²SCAN": 0.0}}], "main_hops": [{"hop": 1, "between_forms": ["A", "A"], "atoms_that_move_A": [["O", 1.88]], "O_at_the_top": {"neighbours_A": {"Si": [1.68, 2.01, 2.02], "Co": [1.84]}, "next_atom_beyond_those_A": 2.68, "Voronoi_volume_A3": 10.2, "Bader_charge_e": -1.59}, "top_over_its_two_ends_eV": {"r²SCAN": [1.15, 1.15]}, "top_over_the_lowest_form_eV": {"r²SCAN": 1.15}}], "lowest_route_in_any_direction": {"hops_in_a_repeat": 2, "repeat_A": 3.76, "highest_hop": 1, "migration_barrier_eV": {"r²SCAN": 1.15, "PBEsol": 0.89, "RPBE": 0.88}}}], "at_the_boundary": [{"defect": "O as an interstitial", "searched": {"PET-MAD": {"starts": 113, "forms": 73, "paths": 1246}, "r²SCAN": {"forms": 26, "paths": 26, "further_tops_looked_at": 28}}, "forms": [{"form": "A", "O": {"height_A": 0.13, "neighbours_A": {"Si": [1.76, 1.76, 1.82]}, "next_atom_beyond_those_A": 2.69, "Voronoi_volume_A3": 10.7, "Bader_charge_e": -1.76}, "over_the_lowest_form_eV": {"r²SCAN": 0.0}}, {"form": "B", "O": {"height_A": 0.62, "neighbours_A": {"Si": [1.67, 1.72], "Co": [1.94]}, "next_atom_beyond_those_A": 2.69, "Voronoi_volume_A3": 12.7, "Bader_charge_e": -1.65}, "over_the_lowest_form_eV": {"r²SCAN": 0.13}}, {"form": "C", "O": {"height_A": 0.05, "neighbours_A": {"Si": [1.73, 1.76, 1.77]}, "next_atom_beyond_those_A": 2.64, "Voronoi_volume_A3": 12.3, "Bader_charge_e": -1.79}, "over_the_lowest_form_eV": {"r²SCAN": 0.45}}, {"form": "D", "O": {"height_A": 0.13, "neighbours_A": {"Si": [1.71, 1.73], "Co": [2.04]}, "next_atom_beyond_those_A": 2.66, "Voronoi_volume_A3": 11.6, "Bader_charge_e": -1.64}, "over_the_lowest_form_eV": {"r²SCAN": 0.7}}, {"form": "E", "O": {"height_A": 1.65, "neighbours_A": {"Si": [1.64, 1.65], "Co": [2.0]}, "next_atom_beyond_those_A": 2.87, "Voronoi_volume_A3": 12.3, "Bader_charge_e": -1.69}, "atoms_between_sites": ["Co", "O"], "host_atoms_well_off_their_sites": 1, "over_the_lowest_form_eV": {"r²SCAN": 0.8}}, {"form": "F", "O": {"height_A": 0.13, "neighbours_A": {"Si": [1.83, 1.87, 1.9], "Co": [1.93]}, "next_atom_beyond_those_A": 2.79, "Voronoi_volume_A3": 10.8, "Bader_charge_e": -1.66, "moment_muB": 0.01}, "atoms_between_sites": ["Co", "O"], "host_atoms_well_off_their_sites": 1, "over_the_lowest_form_eV": {"r²SCAN": 0.9}}, {"form": "G", "O": {"height_A": 1.11, "neighbours_A": {"Si": [1.68, 1.7], "Co": [2.0, 2.0]}, "next_atom_beyond_those_A": 2.87, "Voronoi_volume_A3": 10.2, "Bader_charge_e": -1.64}, "over_the_lowest_form_eV": {"r²SCAN": 1.12}}, {"form": "H", "O": {"height_A": 1.58, "neighbours_A": {"Si": [1.66, 1.68], "Co": [1.86]}, "next_atom_beyond_those_A": 2.72, "Voronoi_volume_A3": 11.1, "Bader_charge_e": -1.66}, "over_the_lowest_form_eV": {"r²SCAN": 1.32}}, {"form": "I", "O": {"height_A": 1.94, "neighbours_A": {"Si": [1.69, 1.71], "Co": [1.88]}, "next_atom_beyond_those_A": 2.65, "Voronoi_volume_A3": 11.4, "Bader_charge_e": -1.62}, "over_the_lowest_form_eV": {"r²SCAN": 1.59}}], "main_hops": [{"hop": 1, "between_forms": ["D", "B"], "atoms_that_move_A": [["O", 1.36]], "O_at_the_top": {"height_A": 0.13, "neighbours_A": {"Si": [1.71, 1.73], "Co": [2.04]}, "next_atom_beyond_those_A": 2.66, "Voronoi_volume_A3": 11.6, "Bader_charge_e": -1.64}, "top": "Its higher end, as no barrier was found between the two.", "top_over_its_two_ends_eV": {"r²SCAN": [0.0, 0.56]}, "top_over_the_lowest_form_eV": {"r²SCAN": 0.7}}, {"hop": 2, "between_forms": ["D", "A"], "atoms_that_move_A": [["O", 0.76]], "O_at_the_top": {"height_A": 0.13, "neighbours_A": {"Si": [1.71, 1.73], "Co": [2.04]}, "next_atom_beyond_those_A": 2.66, "Voronoi_volume_A3": 11.6, "Bader_charge_e": -1.64}, "top": "Its higher end, as no barrier was found between the two.", "top_over_its_two_ends_eV": {"r²SCAN": [0.0, 0.7]}, "top_over_the_lowest_form_eV": {"r²SCAN": 0.7}}, {"hop": 3, "between_forms": ["E", "H"], "atoms_that_move_A": [["Co", 2.24]], "Co_at_the_top": {"height_A": 1.35, "neighbours_A": {"Si": [2.17, 2.22, 2.24, 2.26, 2.4]}, "next_atom_beyond_those_A": 2.68, "Voronoi_volume_A3": 12.8, "Bader_charge_e": -0.58, "moment_muB": 0.35}, "top_over_its_two_ends_eV": {"r²SCAN": [1.17, 0.65]}, "top_over_the_lowest_form_eV": {"r²SCAN": 1.97}}, {"hop": 4, "between_forms": ["F", "G"], "atoms_that_move_A": [["O", 2.21]], "O_at_the_top": {"height_A": 1.02, "neighbours_A": {"Si": [1.69, 2.13], "Co": [2.01, 2.03]}, "next_atom_beyond_those_A": 2.41, "Voronoi_volume_A3": 9.8, "Bader_charge_e": -1.44}, "top_over_its_two_ends_eV": {"r²SCAN": [1.13, 0.92]}, "top_over_the_lowest_form_eV": {"r²SCAN": 2.04}}, {"hop": 5, "between_forms": ["H", "I"], "atoms_that_move_A": [["O", 1.27]], "O_at_the_top": {"height_A": 1.98, "neighbours_A": {"Si": [1.72, 1.83, 2.04], "Co": [1.92]}, "next_atom_beyond_those_A": 2.76, "Voronoi_volume_A3": 10.7, "Bader_charge_e": -1.69}, "top_over_its_two_ends_eV": {"r²SCAN": [0.73, 0.47]}, "top_over_the_lowest_form_eV": {"r²SCAN": 2.05}}, {"hop": 6, "between_forms": ["C", "I"], "atoms_that_move_A": [["O", 2.04]], "O_at_the_top": {"height_A": 1.26, "neighbours_A": {"Si": [1.7, 1.98, 2.19], "Co": [1.9]}, "next_atom_beyond_those_A": 2.57, "Voronoi_volume_A3": 11.0, "Bader_charge_e": -1.55}, "top_over_its_two_ends_eV": {"r²SCAN": [1.61, 0.48]}, "top_over_the_lowest_form_eV": {"r²SCAN": 2.06}}], "lowest_route_along_[1-10]": {"hops_in_a_repeat": 4, "repeat_A": {"[1-10]": 3.76, "[11-1]": 0.0}, "highest_hop": 2, "migration_barrier_eV": {"r²SCAN": 0.7, "PBEsol": 0.73, "RPBE": 0.68}}, "lowest_route_along_[11-1]": {"hops_in_a_repeat": 11, "repeat_A": {"[1-10]": 3.76, "[11-1]": 9.21}, "highest_hop": 6, "migration_barrier_eV": {"r²SCAN": 2.06, "PBEsol": 2.0, "RPBE": 1.88}}}], "result": {"in the perfect crystal": {"migration_barrier_eV": {"r²SCAN": 1.15, "PBEsol": 0.89, "RPBE": 0.88}}, "along [1-10]": {"migration_barrier_eV": {"r²SCAN": 0.7, "PBEsol": 0.73, "RPBE": 0.68}}, "along [11-1]": {"migration_barrier_eV": {"r²SCAN": 2.06, "PBEsol": 2.0, "RPBE": 1.88}}, "segregation_energy_eV_negative_if_bound": {"r²SCAN": -1.28, "PBEsol": -1.47, "RPBE": -1.29}, "easiest_top_over_the_lowest_state_in_the_perfect_crystal_eV": {"r²SCAN": -0.58, "PBEsol": -0.74, "RPBE": -0.61}, "easiest_direction_less_the_perfect_crystal_eV": {"r²SCAN": -0.45, "PBEsol": -0.16, "RPBE": -0.2}, "agreement": "The methods agree on the sign. In r²SCAN, PBEsol and RPBE the migration barrier is lower along the boundary. They span 0.29 eV, or 64% of the largest.", "with_the_segregation_energy_counted": {"about": "That difference plus the segregation energy is the change in the activation energy of the flux that this defect carries, while it's dilute and in equilibrium with the perfect crystal. A strongly bound one soon fills its sites, and then gains less. Another defect may carry more.", "easiest_direction_less_the_perfect_crystal_eV": {"r²SCAN": -1.73, "PBEsol": -1.63, "RPBE": -1.5}, "agreement": "The methods agree on the sign. In r²SCAN, PBEsol and RPBE that flux has a lower activation energy along the boundary. They span 0.23 eV, or 13% of the largest."}, "log10_rates": {"about": "The common logarithm of (kT/h) exp(−E/kT), per second, with that migration barrier as E. The prefactor is assumed, and entropies and correlation are left out, so it may be off by a few powers of ten. It's for a defect that is already there.", "at_100_C": {"easiest direction": {"r²SCAN": 3.4, "PBEsol": 3.0, "RPBE": 3.7, "spread": 0.7}, "perfect crystal": {"r²SCAN": -2.6, "PBEsol": 0.9, "RPBE": 1.0, "spread": 3.6}}, "at_400_C": {"easiest direction": {"r²SCAN": 7.9, "PBEsol": 7.7, "RPBE": 8.1, "spread": 0.4}, "perfect crystal": {"r²SCAN": 4.5, "PBEsol": 6.5, "RPBE": 6.6, "spread": 2.1}}}}, "structures": {"of": "O as an interstitial, at the boundary, relaxed in r²SCAN", "cell_A": [[11.276, 0.0, 0.0], [0.0, 9.2068, 0.0], [0.0, 0.0, 24.1439]], "boundary_at_z_A": 12.07, "symbols": "Si Co Si Si Si Co Si Co Si Si Co Si Si Si Co Si Co Si Si Co Si Si Si Co Si Co Si Co Si Si Si Co Si Si Si Co Co Si Si Si Si Co Si Co Si Co Si Si Si Si Co Si Si Co Si Co Si Si Co Si Co Si Si Si Co Si Si Co Si Co Si Si Si Si Co Si Co Si Co Si Si Si Si Co Co Si Si Si Co Si Si Si Co Co Si Si Si Si Co Si Co Si Co Si Si Si Si Co Si Si Co Si Co Si Si Co Si Co Si Si Si Co Si Si Co Si Co Si Si Si Si Co Si Co Si Co Si Si Si Si Co Co Si Si Si Co Si Si Si Co Co Si Si Si Si Co Si Co Si Co Si Si Si Si Co Si Si Co Si Co Si Si Co Si Co Si Si Si Co Si Si Co Si Co Si Si Si Si Co Si Co Si Co Si Si Si Si Co O", "lowest_form_A": [[0.94, 2.66, 0.97], [0.94, 4.94, 1.14], [0.94, 7.25, 1.17], [0.94, 2.05, 22.77], [0.94, 6.71, 22.86], [0.94, 4.34, 22.95], [2.82, 5.31, 23.99], [2.82, 7.7, 24.0], [2.82, 0.88, 24.14], [4.7, 2.66, 0.97], [4.7, 4.94, 1.14], [4.7, 7.25, 1.17], [4.7, 2.05, 22.77], [4.7, 6.71, 22.86], [4.7, 4.34, 22.95], [6.58, 5.31, 23.99], [6.58, 7.7, 24.0], [6.58, 0.88, 24.14], [8.46, 2.66, 0.97], [8.46, 4.94, 1.14], [8.46, 7.25, 1.17], [8.46, 2.05, 22.77], [8.46, 6.71, 22.86], [8.46, 4.34, 22.95], [10.34, 5.31, 23.99], [10.34, 7.7, 24.0], [10.34, 0.88, 24.14], [2.82, 1.86, 2.0], [2.82, 8.73, 2.09], [2.82, 4.18, 2.21], [0.94, 1.14, 3.21], [0.94, 8.06, 3.25], [0.94, 5.73, 3.26], [2.82, 2.64, 4.26], [2.82, 7.27, 4.35], [2.82, 4.96, 4.34], [0.95, 1.9, 5.38], [0.94, 8.8, 5.42], [0.94, 4.2, 5.42], [2.82, 1.14, 6.5], [2.82, 5.74, 6.5], [2.82, 8.05, 6.52], [0.96, 2.66, 7.57], [0.93, 4.98, 7.58], [0.94, 7.29, 7.6], [2.82, 1.89, 8.72], [2.82, 8.82, 8.67], [2.82, 4.19, 8.63], [0.92, 1.15, 9.84], [0.88, 5.7, 9.71], [0.92, 8.05, 9.83], [2.82, 7.12, 10.57], [2.82, 2.64, 10.86], [2.82, 4.94, 10.79], [0.92, 4.18, 11.72], [0.81, 1.99, 12.08], [1.22, 8.54, 12.03], [2.82, 6.37, 12.96], [2.82, 3.98, 13.08], [2.82, 1.6, 13.15], [0.95, 7.32, 14.0], [0.86, 0.44, 14.23], [0.99, 4.99, 14.23], [2.82, 8.01, 15.22], [2.82, 1.08, 15.31], [2.82, 3.41, 15.3], [0.94, 6.54, 16.28], [0.95, 4.22, 16.37], [0.94, 1.91, 16.41], [2.82, 7.28, 17.39], [2.82, 0.38, 17.49], [2.82, 4.98, 17.47], [0.94, 8.06, 18.5], [0.94, 3.47, 18.56], [0.94, 1.16, 18.59], [2.82, 6.53, 19.58], [2.82, 4.23, 19.66], [2.82, 1.94, 19.68], [0.94, 7.31, 20.68], [0.94, 0.41, 20.73], [0.94, 5.01, 20.73], [2.82, 8.09, 21.71], [2.82, 3.56, 21.83], [2.82, 1.16, 21.91], [6.58, 1.85, 2.0], [6.58, 8.73, 2.09], [6.58, 4.18, 2.21], [4.69, 1.14, 3.21], [4.7, 8.06, 3.25], [4.7, 5.73, 3.26], [6.57, 2.64, 4.26], [6.58, 7.27, 4.35], [6.58, 4.95, 4.34], [4.69, 1.9, 5.38], [4.7, 8.8, 5.42], [4.7, 4.2, 5.42], [6.57, 1.14, 6.46], [6.57, 5.75, 6.49], [6.58, 8.05, 6.52], [4.68, 2.66, 7.57], [4.7, 4.97, 7.58], [4.7, 7.29, 7.6], [6.56, 1.92, 8.64], [6.56, 8.83, 8.66], [6.59, 4.21, 8.65], [4.71, 1.15, 9.84], [4.75, 5.7, 9.71], [4.71, 8.05, 9.83], [6.57, 7.22, 10.73], [6.62, 2.58, 10.8], [6.68, 4.94, 10.85], [4.72, 4.19, 11.72], [4.82, 1.99, 12.08], [4.41, 8.53, 12.03], [6.58, 6.43, 13.03], [6.48, 4.13, 13.16], [6.72, 1.86, 13.27], [4.68, 7.32, 14.0], [4.78, 0.44, 14.23], [4.65, 4.99, 14.24], [6.56, 8.0, 15.24], [6.61, 1.1, 15.35], [6.58, 3.44, 15.33], [4.7, 6.54, 16.28], [4.68, 4.22, 16.37], [4.7, 1.91, 16.41], [6.57, 7.29, 17.41], [6.58, 0.38, 17.51], [6.57, 4.98, 17.47], [4.69, 8.06, 18.5], [4.7, 3.47, 18.56], [4.7, 1.16, 18.59], [6.58, 6.53, 19.59], [6.57, 4.22, 19.66], [6.57, 1.93, 19.68], [4.7, 7.31, 20.68], [4.7, 0.41, 20.73], [4.7, 5.01, 20.73], [6.58, 8.08, 21.71], [6.58, 3.56, 21.83], [6.58, 1.16, 21.92], [10.34, 1.85, 2.01], [10.34, 8.73, 2.09], [10.34, 4.18, 2.21], [8.46, 1.14, 3.2], [8.46, 8.06, 3.25], [8.46, 5.73, 3.26], [10.34, 2.64, 4.26], [10.33, 7.27, 4.35], [10.34, 4.95, 4.34], [8.46, 1.9, 5.36], [8.46, 8.81, 5.41], [8.46, 4.2, 5.41], [10.34, 1.14, 6.46], [10.34, 5.75, 6.49], [10.33, 8.05, 6.52], [8.46, 2.69, 7.52], [8.46, 5.0, 7.57], [8.46, 7.31, 7.62], [10.35, 1.92, 8.64], [10.35, 8.82, 8.66], [10.32, 4.21, 8.65], [8.45, 1.16, 9.6], [8.46, 5.77, 9.69], [8.45, 8.14, 9.87], [10.34, 7.22, 10.73], [10.29, 2.58, 10.8], [10.23, 4.94, 10.85], [8.46, 3.81, 11.97], [8.46, 1.35, 11.9], [8.45, 8.25, 12.12], [10.33, 6.44, 13.03], [10.43, 4.13, 13.16], [10.19, 1.87, 13.27], [8.45, 7.24, 14.09], [8.46, 0.35, 14.22], [8.45, 4.94, 14.23], [10.35, 8.0, 15.24], [10.3, 1.1, 15.35], [10.33, 3.44, 15.33], [8.46, 6.52, 16.33], [8.45, 4.22, 16.39], [8.46, 1.92, 16.45], [10.34, 7.29, 17.41], [10.33, 0.38, 17.51], [10.34, 4.98, 17.47], [8.46, 8.06, 18.51], [8.46, 3.47, 18.57], [8.46, 1.16, 18.62], [10.34, 6.53, 19.59], [10.34, 4.22, 19.66], [10.34, 1.93, 19.68], [8.46, 7.3, 20.68], [8.46, 0.41, 20.74], [8.46, 5.01, 20.73], [10.34, 8.08, 21.71], [10.34, 3.56, 21.83], [10.34, 1.16, 21.92], [2.82, 9.26, 12.2]], "top_of_the_easiest_route_A": [[0.94, 2.66, 0.97], [0.94, 4.94, 1.14], [0.94, 7.25, 1.17], [0.94, 2.05, 22.77], [0.94, 6.71, 22.86], [0.94, 4.34, 22.95], [2.82, 5.31, 23.99], [2.82, 7.7, 24.0], [2.82, 0.88, 24.14], [4.7, 2.66, 0.97], [4.7, 4.94, 1.14], [4.7, 7.25, 1.17], [4.7, 2.05, 22.77], [4.7, 6.71, 22.86], [4.7, 4.34, 22.95], [6.58, 5.31, 23.99], [6.58, 7.7, 24.0], [6.58, 0.88, 24.14], [8.46, 2.66, 0.97], [8.46, 4.94, 1.14], [8.46, 7.25, 1.17], [8.46, 2.05, 22.77], [8.46, 6.71, 22.86], [8.46, 4.34, 22.95], [10.34, 5.31, 23.99], [10.34, 7.7, 24.0], [10.34, 0.88, 24.14], [2.82, 1.86, 2.0], [2.82, 8.73, 2.09], [2.82, 4.19, 2.21], [0.94, 1.15, 3.2], [0.94, 8.07, 3.24], [0.94, 5.74, 3.26], [2.82, 2.65, 4.25], [2.82, 7.28, 4.35], [2.82, 4.97, 4.34], [0.95, 1.92, 5.36], [0.95, 8.83, 5.41], [0.94, 4.22, 5.42], [2.83, 1.17, 6.48], [2.83, 5.77, 6.5], [2.83, 8.07, 6.51], [0.96, 2.7, 7.55], [0.94, 5.01, 7.58], [0.95, 7.32, 7.59], [2.84, 1.94, 8.67], [2.83, 8.86, 8.66], [2.83, 4.25, 8.64], [0.91, 1.19, 9.69], [0.92, 5.76, 9.71], [0.93, 8.09, 9.82], [2.86, 7.25, 10.64], [2.88, 2.74, 10.78], [2.86, 5.04, 10.82], [0.94, 4.22, 11.68], [0.91, 2.03, 11.87], [1.18, 8.32, 12.08], [2.82, 6.38, 12.96], [2.8, 3.94, 13.06], [2.84, 1.68, 13.26], [0.94, 7.27, 14.04], [0.86, 0.28, 14.49], [0.98, 4.94, 14.24], [2.83, 7.97, 15.25], [2.78, 1.06, 15.35], [2.81, 3.4, 15.3], [0.93, 6.5, 16.32], [0.94, 4.19, 16.38], [0.92, 1.9, 16.47], [2.82, 7.26, 17.41], [2.82, 0.36, 17.52], [2.81, 4.96, 17.48], [0.94, 8.04, 18.51], [0.94, 3.45, 18.57], [0.93, 1.14, 18.62], [2.82, 6.52, 19.6], [2.82, 4.21, 19.66], [2.82, 1.92, 19.68], [0.94, 7.3, 20.68], [0.94, 0.4, 20.75], [0.94, 5.0, 20.73], [2.82, 8.08, 21.71], [2.82, 3.56, 21.83], [2.82, 1.16, 21.92], [6.58, 1.86, 2.0], [6.58, 8.73, 2.09], [6.58, 4.18, 2.2], [4.7, 1.15, 3.2], [4.7, 8.07, 3.24], [4.7, 5.74, 3.26], [6.58, 2.65, 4.25], [6.58, 7.28, 4.34], [6.58, 4.97, 4.33], [4.7, 1.92, 5.36], [4.71, 8.83, 5.41], [4.7, 4.22, 5.41], [6.58, 1.17, 6.46], [6.58, 5.77, 6.48], [6.59, 8.07, 6.5], [4.7, 2.7, 7.55], [4.72, 5.01, 7.58], [4.71, 7.32, 7.58], [6.57, 1.95, 8.64], [6.58, 8.86, 8.64], [6.6, 4.24, 8.65], [4.71, 1.18, 9.79], [4.76, 5.75, 9.71], [4.73, 8.1, 9.8], [6.6, 7.26, 10.71], [6.63, 2.6, 10.8], [6.68, 4.97, 10.85], [4.73, 4.17, 11.73], [4.8, 1.89, 12.05], [4.77, 8.48, 12.01], [6.58, 6.45, 13.01], [6.5, 4.14, 13.15], [6.71, 1.86, 13.26], [4.67, 7.32, 13.99], [4.73, 0.42, 14.22], [4.64, 4.97, 14.23], [6.57, 7.99, 15.23], [6.58, 1.08, 15.33], [6.57, 3.43, 15.32], [4.7, 6.52, 16.29], [4.68, 4.22, 16.36], [4.69, 1.89, 16.42], [6.57, 7.27, 17.4], [6.58, 0.37, 17.5], [6.57, 4.96, 17.46], [4.69, 8.05, 18.5], [4.69, 3.46, 18.55], [4.7, 1.15, 18.6], [6.57, 6.52, 19.59], [6.57, 4.22, 19.66], [6.57, 1.93, 19.69], [4.7, 7.3, 20.68], [4.7, 0.4, 20.74], [4.7, 5.01, 20.73], [6.58, 8.08, 21.71], [6.58, 3.56, 21.83], [6.58, 1.16, 21.92], [10.34, 1.86, 2.0], [10.34, 8.73, 2.09], [10.34, 4.18, 2.2], [8.46, 1.15, 3.19], [8.46, 8.07, 3.24], [8.46, 5.74, 3.26], [10.34, 2.65, 4.25], [10.34, 7.28, 4.34], [10.34, 4.97, 4.33], [8.46, 1.92, 5.35], [8.47, 8.83, 5.4], [8.46, 4.22, 5.4], [10.34, 1.16, 6.44], [10.35, 5.77, 6.48], [10.34, 8.07, 6.5], [8.44, 2.72, 7.51], [8.46, 5.03, 7.56], [8.47, 7.33, 7.6], [10.32, 1.96, 8.6], [10.35, 8.86, 8.64], [10.33, 4.25, 8.64], [8.46, 1.19, 9.62], [8.47, 5.78, 9.68], [8.47, 8.14, 9.84], [10.34, 7.26, 10.72], [10.31, 2.62, 10.78], [10.25, 4.98, 10.85], [8.46, 3.87, 11.93], [8.51, 1.42, 11.93], [8.48, 8.3, 12.09], [10.32, 6.4, 13.01], [10.45, 4.08, 13.13], [10.35, 1.77, 13.26], [8.45, 7.24, 14.06], [8.46, 0.37, 14.21], [8.47, 4.93, 14.22], [10.3, 7.95, 15.27], [10.29, 1.06, 15.39], [10.33, 3.4, 15.31], [8.45, 6.5, 16.32], [8.46, 4.2, 16.37], [8.44, 1.9, 16.45], [10.33, 7.25, 17.43], [10.32, 0.36, 17.54], [10.34, 4.95, 17.47], [8.44, 8.04, 18.51], [8.45, 3.46, 18.56], [8.44, 1.15, 18.61], [10.33, 6.51, 19.61], [10.33, 4.21, 19.67], [10.33, 1.92, 19.69], [8.45, 7.3, 20.68], [8.45, 0.4, 20.74], [8.45, 5.0, 20.73], [10.34, 8.08, 21.71], [10.34, 3.56, 21.84], [10.34, 1.15, 21.92], [2.19, 0.48, 12.2]]}, "run_times": ["search for forms and paths on the learned potential PET-MAD, 2 runs (97 to 199 atoms): 44 to 12,376 s each on 16 vCPUs (AMD EPYC, Intel Xeon).", "r²SCAN relaxations of forms, paths and saddles in the DFT code, 67 runs (199 atoms): 95 to 2,182 s each on 16 vCPUs (AMD EPYC, AMD EPYC 9755, Intel Xeon, Intel Xeon 6975P-C).", "search for forms and paths on the learned potential PET-MAD, 26 runs (97 to 199 atoms): 4 to 6,564 s each on 8 vCPUs (AMD EPYC, Intel Xeon).", "r²SCAN single point, with a search for lower electronic states, in the DFT code, 14 runs (198 to 199 atoms): 45 to 98 s each on one H100.", "PBEsol stresses of the perfect crystal, for its lattice, in the DFT code (3 atoms): 6 s on 16 vCPUs (AMD EPYC).", "PBEsol single point, with a search for lower electronic states, in the DFT code, 5 runs (198 to 199 atoms): 28 to 35 s each on one H100.", "RPBE stresses of the perfect crystal, for its lattice, in the DFT code (3 atoms): 6 s on 16 vCPUs (AMD EPYC).", "RPBE single point, with a search for lower electronic states, in the DFT code, 5 runs (198 to 199 atoms): 28 to 35 s each on one H100.", "r²SCAN relaxations of forms, paths and saddles in the DFT code, 8 runs (97 atoms): 305 to 2,938 s each on 8 vCPUs (AMD EPYC, Intel Xeon).", "r²SCAN relaxations of forms, paths and saddles in the DFT code (97 atoms): 1,607 s on 32 vCPUs (Intel Xeon).", "r²SCAN single point, with a search for lower electronic states, in the DFT code, 3 runs (96 to 97 atoms): 495 to 1,584 s each on 8 vCPUs (AMD EPYC, Intel Xeon).", "PBEsol single point, with a search for lower electronic states, in the DFT code, 3 runs (96 to 97 atoms): 276 to 330 s each on 8 vCPUs (AMD EPYC, Intel Xeon).", "RPBE single point, with a search for lower electronic states, in the DFT code, 3 runs (96 to 97 atoms): 205 to 306 s each on 8 vCPUs (AMD EPYC, Intel Xeon)."]}